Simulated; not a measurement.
{"formula": "SrNiRuB2", "space_group": "I-4m2", "property": "plasma frequency and Fermi velocity", "method": {"name": "r²SCAN", "program": "The DFT code and BoltzTraP2 26.3.1", "known_error": "In our tests on 28 metals, its plasma frequencies missed the measured ones by 13% in the median and were mostly too high, most of all in the magnets Fe and FeSn, at 1.7 and 2.6 times the measured."}, "notes": ["BoltzTraP2 interpolated the bands from 625 irreducible k-points. The sums over the Fermi surface are at 300 K, without spin–orbit coupling. The plasma frequency is Drude's, unscreened. All electrons are taken to have one mean free path λ, which isn't calculated. Correlations that make electrons heavier are left out."], "structure": {"cell": {"a": 3.745, "c": 10.732}, "sites": [["Sr", "2a", 0, 0, 0], ["Ni", "2c", 0, 0.5, 0.25], ["Ru", "2d", 0, 0.5, 0.75], ["B", "4e", 0, 0, 0.3263]], "relaxed_in": "r²SCAN", "starting_structure": "a guess, made by putting other elements into another crystal's structure, and relaxing or resizing it with learned potentials"}, "values": {"plasma_frequency_eV": 1.72, "rms_fermi_velocity_1e5_m_per_s": 3.76, "resistivity_times_mean_free_path_1e-16_ohm_m2": 65.9, "lowest_plasma_frequency_eV": 1.18, "highest_plasma_frequency_eV": 1.94, "resistivity_times_mean_free_path_along_best_axis_1e-16_ohm_m2": 53.7, "resistivity_times_mean_free_path_along_worst_axis_1e-16_ohm_m2": 121}, "ground_state": {"method": "r²SCAN", "program": "dft", "energy_above_hull_meV_per_atom": 0, "magnetic_order": "none"}, "notes_on_the_results": {"notes": ["The plasma frequency is 1.94 eV in the ab plane and 1.18 along c, with a root mean square of 1.72. On their own k-mesh, these sums have 0.12 states per eV and atom at the Fermi level.", "The resistivity times λ is 53.7 × 10⁻¹⁶ Ω m² in the ab plane and 121 along c, with a harmonic mean of 65.9."]}, "run_times": {"this_property": ["r²SCAN single point with band energies, 4 runs (5 atoms, 576 k-points): from 16 s (bands at 100 k-points) to 21 s (bands at 244 k-points) on 4 vCPUs (AMD EPYC), summing to 76 s.", "r²SCAN single point with band energies (5 atoms, 576 k-points, bands at 625 k-points): 12 s on 16 vCPUs (AMD EPYC).", "BoltzTraP2, band interpolation and Boltzmann transport, 3 runs (5 atoms, 4 bands): from 4 s (100 irreducible k-points) to 7 s (625 irreducible k-points) on 4 vCPUs (AMD EPYC), summing to 15 s.", "Together these used 9.3 vCPU-minutes."]}}